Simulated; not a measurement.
{"property": "segregation of a dopant, solute or vacancy to a planar fault", "host": "SiC", "host_structure": "4H", "fault": "double Shockley stacking fault (6,2) on (0 0 0 1)", "guest": "O on a site of C, neutral", "series": ["Guests on sites of C at the double Shockley stacking fault (6,2) on (0 0 0 1) in 4H-SiC"], "definition": "A segregation energy is that of the cell with the guest at a site, less that with it at the reference, 14.2 Å from the fault's middle. A negative one means that the fault binds the guest. The fault's numbers are Zhdanov's, counted towards the Si face. The record is for this charge alone, which needn't be the stable one. The perfect crystal has two unlike sites, and the reference is the lower, which is cubic. Far from the fault the hexagonal one lies 0.150 eV higher in r²SCAN, and that much of such a site's energy isn't the fault's doing.", "method": "r²SCAN, with plane waves and PAW, in a fixed periodic cell of 288 sites, in which the faults lie 30 Å apart and the guest 10.7 Å from its images. The learned potential PET-MAD, which knows no charge, relaxed 24 starts, with the guest or its neighbours pushed off each site. r²SCAN relaxed every atom, from each ideal site, and from six pushes of the guest or a neighbour, shaken and without symmetry. The plane waves faded out smoothly about a cutoff of 540 eV, with Gaussian smearing of 0.01 eV, and energies are taken to zero width. The k-mesh was 2×2×1, shifted off Γ. The DFT code's search for lower electronic states ran on each final structure, and included magnetic ones. HSE06 and PBEsol repeated the main sites as single points on r²SCAN's structures, at 510 and 510 eV. The structures were scaled by 1.000 for PBEsol, which brings the pure host to that functional's own volume. There is no spin–orbit coupling, and no vibration or temperature. Neighbours are listed out to 2.30 Å, or to 1.22 times the nearest one's distance if that is more.", "known_errors": "No segregation energy has been checked against a measurement. Wider or longer cells moved ten guests' energies by 0.003 eV (3%) on average, and at most by 0.019. A search with about three times the starts, and harder shakes, changed one of 32 cases drawn at random by over 0.01 eV: an interstitial H, by 0.08. None of those guests had a lone pair.", "doubts": ["Some of these results are doubtful; see the notes after them."], "agreement": "The methods agree on the sign. They span 0.365, or 74% of their mean size.", "sites": [{"height_ang": 0.94, "r2SCAN": {"without_the_guest": {"stacking": "cubic", "neighbours_ang": "3 Si at 1.884, 1 Si at 1.889", "bader_charge_e": -2.89}, "neighbours_ang": "3 Si at 1.876", "move_off_the_site_ang": 0.28, "bader_charge_e": -1.72, "gap_on_a_mesh_that_misses_the_band_edges_eV": 0.34}}, {"height_ang": -1.57, "r2SCAN": {"without_the_guest": {"stacking": "cubic", "neighbours_ang": "3 Si at 1.884, 1 Si at 1.889", "bader_charge_e": -2.89}, "neighbours_ang": "1 Si at 1.867, 2 Si at 1.878", "move_off_the_site_ang": 0.28, "bader_charge_e": -1.72, "gap_on_a_mesh_that_misses_the_band_edges_eV": 0.33}}, {"height_ang": 3.46, "r2SCAN": {"without_the_guest": {"stacking": "cubic", "neighbours_ang": "3 Si at 1.884, 1 Si at 1.889", "bader_charge_e": -2.89}, "neighbours_ang": "1 Si at 1.880, 2 Si at 1.887", "move_off_the_site_ang": 0.28, "bader_charge_e": -1.72, "gap_on_a_mesh_that_misses_the_band_edges_eV": 0.27}}, {"height_ang": -4.09, "r2SCAN": {"without_the_guest": {"stacking": "cubic", "neighbours_ang": "4 Si at 1.885", "bader_charge_e": -2.89}, "neighbours_ang": "1 Si at 1.849, 2 Si at 1.878", "move_off_the_site_ang": 0.29, "bader_charge_e": -1.72, "gap_on_a_mesh_that_misses_the_band_edges_eV": 0.32}}, {"height_ang": 13.54, "r2SCAN": {"without_the_guest": {"stacking": "hexagonal", "neighbours_ang": "3 Si at 1.884, 1 Si at 1.894", "bader_charge_e": -2.89}, "neighbours_ang": "1 Si at 1.719, 1 Si at 1.749, 1 Si at 1.982", "move_off_the_site_ang": 0.72, "bader_charge_e": -1.75, "gap_on_a_mesh_that_misses_the_band_edges_eV": 0.89}}, {"height_ang": -14.17, "role": "the reference", "stands_at_eV": 0.0, "r2SCAN": {"without_the_guest": {"stacking": "cubic", "neighbours_ang": "4 Si at 1.886", "bader_charge_e": -2.89}, "neighbours_ang": "2 Si at 1.674", "move_off_the_site_ang": 0.71, "bader_charge_e": -1.7, "gap_on_a_mesh_that_misses_the_band_edges_eV": 1.23}}], "relaxation_volume_at_the_reference_from_the_cell's_pressure_r2SCAN_ang3": 2.8, "clean_fault_r2SCAN": {"energy_mJ_per_m2": -0.4, "expansion_along_the_normal_ang": -0.014, "volume_for_each_site_ang3": 10.33}, "perfect_crystal_r2SCAN": {"space_group": "P6_3mc (186)", "unstrained_cell_to_which_the_indices_refer": {"a_ang": 3.078, "b_ang": 3.078, "c_ang": 10.076, "alpha": 90.0, "beta": 90.0, "gamma": 120.0}, "bulk_modulus_at_fixed_shape_and_sites_GPa": 227, "unstrained_gap_eV": 2.61}, "structures_r2SCAN": {"about": "The atoms are those nearest the guest, in Å from it, with z along the fault's normal.", "cell_ang": [[9.233, -5.331, 0.0], [0.0, 10.661, 0.0], [-1.539, 0.888, 30.215]], "at_a_height_of_0.94_ang": ["O 0.000 0.000 0.000", "Si 1.585 0.684 0.729", "Si 0.000 -0.220 -1.862", "Si -1.589 0.686 0.729", "Si 0.002 -2.485 0.879", "C 1.539 2.414 0.088", "C -1.538 2.415 0.087", "C 0.000 1.540 -2.425", "C 1.524 -1.131 -2.393", "C -1.523 -1.131 -2.393", "C 1.519 0.611 2.582", "C 3.045 -0.262 0.091", "C -1.519 0.611 2.583", "C -3.046 -0.263 0.091", "C -1.579 -2.949 0.077", "C 1.582 -2.950 0.076", "C 0.000 -2.046 2.660", "Si 0.001 3.299 0.717", "Si 1.544 2.425 -1.799", "Si -1.543 2.426 -1.800"], "at_the_reference": ["O 0.000 0.000 0.000", "Si -0.376 -0.216 -1.616", "Si 1.179 0.682 0.975", "Si -0.683 -1.995 1.153", "Si -2.071 0.407 1.154", "C 2.645 -0.284 0.403", "C 1.075 2.434 0.403", "C 1.100 -1.176 -2.157", "C -0.469 1.542 -2.157", "Si 2.622 -0.281 -1.490", "Si 1.067 2.412 -1.490", "C 0.960 -2.862 0.437", "C -2.000 2.263 0.437", "C -1.971 -1.137 -2.040", "C 1.006 0.582 2.870", "Si 1.037 -2.924 -1.458", "Si -2.015 2.361 -1.458", "Si 2.558 -2.052 1.054", "Si -0.498 3.242 1.054"]}, "notes_on_the_results": {"doubts": ["The lowest form found isn't the same at every site, so a lower one may have been missed at some.", "The guest or a neighbour lies off its site at the reference, and some sites have another form or direction, which feels its images differently. In five such cases, the DFT code's r²SCAN energies in a cell with twice the sites differed by 0.01 to 0.04 eV (2 to 28%) at the main site, and by up to 0.09 eV at others."]}, "run_times": ["r²SCAN relaxation of the perfect crystal, in the DFT code (8 atoms): 12 s on 8 vCPUs (AMD EPYC).", "r²SCAN relaxation of a fault, with single points of it and of the perfect crystal, in the DFT code (24 atoms): 54 s on 16 vCPUs (AMD EPYC).", "a search of a guest's sites and forms on the learned potential PET-MAD (288 atoms): 308 s on 16 vCPUs (AMD EPYC).", "r²SCAN runs of the wide cell without a guest, in the DFT code, 2 runs (288 atoms): 39 to 132 s each on 16 vCPUs (AMD EPYC, AMD EPYC 9755).", "r²SCAN relaxation and single point of a guest at one site, in the DFT code, 42 runs (288 atoms): 511 to 1,285 s each on 16 vCPUs (AMD EPYC 9755, Intel Xeon 6975P-C, Intel Xeon Platinum 8375C, Intel Xeon Platinum 8488C).", "HSE06 single points on r²SCAN's structures, in the DFT code (288 atoms): 60 s on one H100.", "PBEsol search for the perfect crystal's volume, in the DFT code (8 atoms): 4 s on 8 vCPUs (AMD EPYC).", "PBEsol single points on r²SCAN's structures, in the DFT code, 3 runs (288 atoms): 276 to 347 s each on 16 vCPUs (AMD EPYC 9755, Intel Xeon 6975P-C)."]}